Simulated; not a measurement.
{"property": "segregation of a dopant, solute or vacancy to a planar fault", "host": "CdSe", "host_structure": "wurtzite", "fault": "I2 stacking fault on (0 0 0 1)", "guest": "F on a site of Se, at a charge of +1", "series": ["Guests on sites of Se at the I2 stacking fault on (0 0 0 1) in wurtzite CdSe"], "definition": "A segregation energy is that of the cell with the guest at a site, less that with it at the reference, 13.7 Å from the fault's middle. A negative one means that the fault binds the guest. The cell has a uniform background of opposite charge, and no free carriers. The record is for this charge alone, which needn't be the stable one. The fault is polar: in r²SCAN an electron's potential energy steps by −0.054 eV across it, as the height rises towards the cation face. So a positive guest lies 0.054 eV higher anywhere above the fault, until free carriers screen the step. Its energies are shifted to count from the crystal on the other side, with the repeated cell's own field taken out. Every method takes r²SCAN's step, so they agree more than they otherwise would.", "method": "r²SCAN, with plane waves and PAW, in a fixed periodic cell of 192 sites, in which the faults lie 28 Å apart and the guest 15.0 Å from its images. The learned potential PET-MAD, which knows no charge, relaxed 20 starts, with the guest or its neighbours pushed off each site. r²SCAN relaxed every atom, from each ideal site and from a form off it, and from six pushes of the guest or a neighbour, shaken and without symmetry. The plane waves faded out smoothly about a cutoff of 570 eV, with Gaussian smearing of 0.01 eV, and energies are taken to zero width. The k-mesh was 2×2×1, shifted off Γ. The DFT code's search for lower electronic states ran on each final structure, and included magnetic ones. HSE06 and PBEsol repeated the main sites as single points on r²SCAN's structures, at 510 and 510 eV. The structures were scaled by 0.992 for PBEsol, which brings the pure host to that functional's own volume. There is no spin–orbit coupling, and no vibration or temperature. Neighbours are listed out to 3.24 Å, or to 1.22 times the nearest one's distance if that is more.", "known_errors": "No segregation energy has been checked against a measurement. Wider or longer cells moved ten guests' energies by 0.003 eV (3%) on average, and at most by 0.019. A search with about three times the starts, and harder shakes, changed one of 32 cases drawn at random by over 0.01 eV: an interstitial H, by 0.08. None of those guests had a lone pair.", "segregation_energy_on_the_site_nearest_the_fault's_middle_eV": {"r2SCAN": 0.048, "HSE06": 0.047, "PBEsol": 0.048}, "agreement": "The methods agree on the sign. They span 0.001, or 2% of their mean size.", "lowest_site_near_the_fault": {"height_ang": -3.98, "segregation_energy_eV": {"r2SCAN": -0.001, "HSE06": 0.0, "PBEsol": 0.0}}, "sites": [{"height_ang": -0.44, "segregation_energy_eV": {"r2SCAN": 0.048, "HSE06": 0.047, "PBEsol": 0.048}, "r2SCAN": {"without_the_guest": {"stacking": "cubic", "neighbours_ang": "4 Cd at 2.657", "bader_charge_e": -0.82}, "neighbours_ang": "2 Cd at 2.377, 1 Cd at 2.387", "move_off_the_site_ang": 0.6, "bader_charge_e": -0.8, "gap_on_a_mesh_that_misses_the_band_edges_eV": 1.58}}, {"height_ang": 3.1, "segregation_energy_eV": {"r2SCAN": 0.074, "HSE06": 0.073, "PBEsol": 0.073}, "r2SCAN": {"without_the_guest": {"stacking": "cubic", "neighbours_ang": "4 Cd at 2.657", "bader_charge_e": -0.82}, "neighbours_ang": "2 Cd at 2.375, 1 Cd at 2.392", "move_off_the_site_ang": 0.59, "bader_charge_e": -0.8, "gap_on_a_mesh_that_misses_the_band_edges_eV": 1.57}}, {"height_ang": -3.98, "segregation_energy_eV": {"r2SCAN": -0.001, "HSE06": 0.0, "PBEsol": 0.0}, "r2SCAN": {"without_the_guest": {"stacking": "hexagonal", "neighbours_ang": "3 Cd at 2.655, 1 Cd at 2.660", "bader_charge_e": -0.82}, "neighbours_ang": "2 Cd at 2.373, 1 Cd at 2.380", "move_off_the_site_ang": 0.62, "bader_charge_e": -0.8, "gap_on_a_mesh_that_misses_the_band_edges_eV": 1.62}}, {"height_ang": -11.06, "segregation_energy_eV": {"r2SCAN": 0.0}, "r2SCAN": {"without_the_guest": {"stacking": "hexagonal", "neighbours_ang": "4 Cd at 2.657", "bader_charge_e": -0.83}, "neighbours_ang": "2 Cd at 2.373, 1 Cd at 2.383", "move_off_the_site_ang": 0.62, "bader_charge_e": -0.8, "gap_on_a_mesh_that_misses_the_band_edges_eV": 1.65}}, {"height_ang": 13.72, "role": "the reference", "stands_at_eV": 0.054, "r2SCAN": {"without_the_guest": {"stacking": "hexagonal", "neighbours_ang": "4 Cd at 2.657", "bader_charge_e": -0.83}, "neighbours_ang": "2 Cd at 2.373, 1 Cd at 2.382", "move_off_the_site_ang": 0.62, "bader_charge_e": -0.8, "gap_on_a_mesh_that_misses_the_band_edges_eV": 1.64}}], "clean_fault_r2SCAN": {"energy_mJ_per_m2": 1.8, "expansion_along_the_normal_ang": 0.001, "volume_for_each_site_ang3": 28.87}, "perfect_crystal_r2SCAN": {"space_group": "P6_3mc (186)", "unstrained_cell_to_which_the_indices_refer": {"a_ang": 4.34, "b_ang": 4.34, "c_ang": 7.078, "alpha": 90.0, "beta": 90.0, "gamma": 120.0}, "bulk_modulus_at_fixed_shape_and_sites_GPa": 51, "unstrained_gap_eV": 1.11}, "structures_r2SCAN": {"about": "The atoms are those nearest the guest, in Å from it, with z along the fault's normal.", "cell_ang": [[13.02, -7.517, 0.0], [0.0, 15.034, 0.0], [-2.17, -1.253, 28.314]], "at_a_height_of_-0.44_ang": ["F 0.000 0.000 0.000", "Cd 2.041 0.726 0.978", "Cd -2.041 0.727 0.978", "Cd 0.000 -0.428 -2.348", "Se 2.134 3.217 0.155", "Se -2.134 3.217 0.156", "Se 0.000 2.005 -3.316", "Cd 0.001 -3.681 1.274", "Se 2.102 0.634 3.627", "Se -2.102 0.635 3.627", "Se -2.109 -1.759 -3.237", "Se 2.110 -1.759 -3.238", "Se -4.218 -0.571 0.184", "Se 4.218 -0.571 0.184", "Cd 0.000 4.502 1.082", "Cd -2.197 3.253 -2.507", "Cd 2.198 3.253 -2.507", "Se 0.000 -3.095 3.784", "Se -2.225 -4.359 0.167", "Se 2.226 -4.360 0.167"], "at_the_reference": ["F 0.000 0.000 0.000", "Cd -1.646 -1.411 0.964", "Cd 0.399 2.131 0.964", "Cd 0.378 -0.219 -2.342", "Se -3.851 -0.238 0.162", "Se -1.719 3.454 0.162", "Cd 3.201 -1.848 1.288", "Se -1.696 -1.534 -3.267", "Se 0.480 2.236 -3.267", "Se -1.604 -1.523 3.620", "Se 0.517 2.150 3.620", "Se 2.627 3.352 0.193", "Se -1.589 -3.951 0.193", "Se 2.564 -1.481 -3.200", "Cd -3.899 2.251 1.088", "Cd -3.899 -0.262 -2.501", "Cd -1.723 3.508 -2.501", "Cd 0.495 -0.286 4.652", "Se 4.899 -0.256 0.179", "Se 2.671 -4.115 0.179"]}, "run_times": ["r²SCAN relaxation of the perfect crystal, in the DFT code (4 atoms): 20 s on 8 vCPUs (AMD EPYC).", "r²SCAN relaxation of a fault, with single points of it and of the perfect crystal, in the DFT code, 2 runs (16 to 28 atoms): 119 to 343 s each on 16 vCPUs (Intel Xeon).", "a search of a guest's sites and forms on the learned potential PET-MAD (192 atoms): 96 s on 16 vCPUs (AMD EPYC).", "r²SCAN runs of the wide cell without a guest, in the DFT code, 2 runs (192 atoms): 90 to 441 s each on 16 vCPUs (AMD EPYC 9755, Intel Xeon).", "r²SCAN relaxation and single point of a guest at one site, in the DFT code, 40 runs (192 atoms): 1,181 to 2,422 s each on 16 vCPUs (AMD EPYC 9755, Intel Xeon 6975P-C, Intel Xeon Platinum 8259CL, Intel Xeon Platinum 8488C).", "HSE06 single points on r²SCAN's structures, in the DFT code (192 atoms): 279 s on one H100.", "PBEsol search for the perfect crystal's volume, in the DFT code (4 atoms): 10 s on 8 vCPUs (Intel Xeon).", "PBEsol single points on r²SCAN's structures, in the DFT code, 4 runs (192 atoms): 466 to 672 s each on 16 vCPUs (AMD EPYC 9755, Intel Xeon 6975P-C)."]}